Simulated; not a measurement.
{"material": "Pnma SrIn₂O₄(100) on P-3m1 Pd₃P₂S₈(0001)", "family": "junctions of semiconductors and insulators", "design": {"substrate": "Pd3P2S8", "film": "SrIn2O4", "fit": 1}, "method": "One abrupt interface between two stoichiometric slabs in vacuum, at 0 K, with the film strained to the substrate. Indices are on the axes of each space group's standard setting. Each crystal was relaxed beforehand in r²SCAN+rVV10 in VASP. The learned potential PET-MAD ranked its faces and endings, and with D3 chose the arrangement, and but for magnetic metals and some other magnets set the film's thinning and inner displacements and each slab's far face, which DFT holds as they are. r²SCAN+rVV10 in our DFT code (PAW, 480 eV, dipole correction) relaxed up to 6 Å on each side of the interface, and the same atoms of each slab alone, for up to three pairs of endings. The values are those of the pair with the highest work of separation less the cost of its two cuts, which is the potential's less what the bare slabs gain in DFT. Band edges are those of the unstrained bulk crystals in HSE06, plus any spin–orbit shift from r²SCAN in VASP, lined up by the atoms' potentials in each slab's middle, and followed to the interface along any field there.", "check_against_measurements": {"summary": "The valence offsets were compared with published measurements on 103 pairs, whatever face was measured, and the conduction offsets on 40, many of them derived from measured gaps. They were 0.91 and 0.93 eV off (root mean square). Half of the valence offsets were within 0.38 eV, but 19 missed by over 1 eV, and the worst by 3.9 eV. Sorted afterwards, those with a face that is said to be made neutral by a partly filled plane, or with a warning of a field, did no better than predicting no change, and those with a gap of over 6 eV were about 1.2 eV off. The work and the dipole are unchecked. About a fifth of the library was added after this comparison: most of its magnets, ordered alloys and semimetals, every crystal of over 24 atoms, and those with Pr, Nd or a noble gas.", "properties": {"valence offset": {"bar": "missed, with a mean error in a change of 0.92 eV, against a bar of 0.35 and 1.76 for predicting no change", "least_change_taken_as_resolved": "0.95 eV"}, "conduction offset": {"bar": "missed, with a mean error in a change of 0.70 eV, against a bar of 0.35 and 1.42 for predicting no change", "least_change_taken_as_resolved": "0.95 eV"}}}, "warnings": ["Only those faces of SrIn₂O₄ that have small cells were tried, so it may have one of lower energy.", "Nothing tests how far the two crystals would react in time, or whether this interface could be grown. Other faces, endings or oxygen contents can give very different values."], "substrate": {"formula": "Pd3P2S8", "space_group": "P-3m1", "lattice_lengths_A": [6.863, 6.863, 7.261], "face": "(0001)", "cells_in_the_ending": 1, "outer_planes_before_relaxing": "S, P at 1.9 Å, S₃ at 3.0 Å", "on_the_relaxed_bare_face": "each element's outermost atom lies at a depth of 0.0 Å for S, 1.9 Å for P and 4.3 Å for Pd", "hse06_gap_eV": 2.52, "r2scan_rvv10_gap_without_spin_orbit_coupling_eV": 1.69, "spin_orbit_coupling_included": true, "bare_ionisation_energy_eV": 7.01, "bare_electron_affinity_eV": 4.49}, "film": {"formula": "SrIn2O4", "space_group": "Pnma", "lattice_lengths_A": [9.829, 3.275, 11.516], "face": "(100)", "cells_in_the_ending": 1, "outer_planes_before_relaxing": "O, Sr₂ at 0.4 Å, O at 0.8 Å, O at 1.7 Å", "on_the_relaxed_bare_face": "each element's outermost atom lies at a depth of 0.0 Å for O, 0.2 Å for Sr and 1.8 Å for In", "note": "The lattice lengths are the unstrained crystal's, and the bare levels the strained film's.", "hse06_gap_eV": 3.49, "r2scan_rvv10_gap_without_spin_orbit_coupling_eV": 2.58, "spin_orbit_coupling_included": true, "bare_ionisation_energy_eV": 5.33, "bare_electron_affinity_eV": 1.84}, "fit": "2 cells of SrIn₂O₄(100) on 2 of Pd₃P₂S₈(0001), with [010] along [11-20], in 81.6 Å² and 190 atoms; the film is strained by +4.8% and +3.2% in the plane and −2.7% along its normal", "values": {"valence_offset_eV": -0.14, "conduction_offset_eV": 0.82, "work_of_separation_J_per_m2": 0.3, "shortest_distance_across_A": 1.93, "interface_dipole_eV": -1.82, "alignment": "between types I and II, as the two valence edges are nearly level"}, "standard_errors": {}, "definitions": {"valence_offset_eV": "The film's valence edge less the substrate's.", "conduction_offset_eV": "The film's conduction edge less the substrate's.", "work_of_separation_J_per_m2": "The energy to part the interface into two relaxed slabs, with the film still strained.", "shortest_distance_across_A": "The shortest distance between an atom of the substrate and one of the film.", "interface_dipole_eV": "How far joining raises the film's levels against the substrate's, from where a common vacuum level puts them."}, "search": ["the learned potential PET-MAD, with D3's dispersion, relaxed 48 placings of 3 pairs of endings, and has a work of separation of 0.41 J/m² for this one", "Pd₃P₂S₈ ends, before relaxing and in one cell of its face, in S, P at 1.9 Å, S₃ at 3.0 Å", "SrIn₂O₄ ends, before relaxing and in one cell of its face, in O, Sr₂ at 0.4 Å, O at 0.8 Å, O at 1.7 Å"], "other_endings": ["in the same DFT with SrIn₂O₄ ending in Sr, O at 0.4 Å, O at 1.2 Å, In₂O at 1.6 Å (the cut goes through a plane of Sr₂, and leaves it partly filled, with Sr), which ranks 0.04 J/m² behind: valence offset +0.98 eV, conduction offset +1.94 eV, dipole −0.46 eV and work of separation 0.21 J/m², with a bare ionisation energy of 5.57 eV for SrIn₂O₄ and O–S nearest across (its joined cell's furthest atom, of O, moved 0.37 Å)", "in the same DFT with SrIn₂O₄ ending in O, In₂O at 0.4 Å, O at 1.0 Å, O at 1.4 Å, which ranks 0.06 J/m² behind: valence offset +0.47 eV, conduction offset +1.44 eV, dipole +0.82 eV and work of separation 0.23 J/m², with a bare ionisation energy of 7.36 eV for SrIn₂O₄ and O–S nearest across (its joined cell's furthest atom, of S, moved 0.48 Å)"], "bonding": "shortest distance across 1.93 Å (O–S, the film's atom first); contacts within 1.17 times their covalent radii and 0.7 Å of both atoms' shortest: O–S 1.2 per nm² at 1.93 Å, Sr–S 1.2 per nm² at 3.08 Å", "structure": {"cell_A": [[6.863, 0.0, 0.0], [0.0, 11.887, 0.0], [0.0, 0.0, 56.0]], "symbols": "S P S S S Pd Pd Pd S S S P S S P S S S Pd Pd Pd S S S P S S P S S S Pd Pd Pd S S S P S S P S S S Pd Pd Pd S S S P S S P S S S Pd Pd Pd S S S P S S P S S S Pd Pd Pd S S S P S O In O In O O In O In O O Sr Sr O O In O In O O In O In O O Sr Sr O O In O In O O In O In O O Sr Sr O O In O In O O In O In O O Sr Sr O O In O In O O In O In O O Sr Sr O O In O In O O In O In O O Sr Sr O O In O In O O In O In O O Sr Sr O O In O In O O In O In O O Sr Sr O", "substrate_atoms": 78, "positions_from_the_learned_potential_A": [[3.43, 1.98, 6.64], [3.43, 1.99, 8.54], [3.43, 3.82, 9.61], [1.84, 1.07, 9.61], [5.02, 1.07, 9.61], [5.15, 2.98, 10.97], [1.71, 2.98, 10.96], [6.86, 5.94, 10.96], [0.0, 2.13, 12.32], [1.58, 4.88, 12.32], [5.28, 4.88, 12.32], [-0.0, 3.96, 13.38], [3.43, 1.98, 13.9], [-0.0, 3.96, 15.28], [3.43, 1.98, 15.81], [3.43, 3.81, 16.86], [1.85, 1.07, 16.86], [5.02, 1.07, 16.86], [5.15, 2.97, 18.22], [1.72, 2.97, 18.22], [-0.0, 5.94, 18.22], [-0.0, 2.13, 19.59], [1.59, 4.88, 19.59], [5.28, 4.88, 19.59], [-0.0, 3.96, 20.64], [3.43, 1.98, 21.16], [-0.0, 3.96, 22.55], [3.43, 1.98, 23.07], [3.4, 3.82, 24.13], [1.86, 1.07, 24.19], [5.01, 1.05, 24.13], [5.1, 2.96, 25.47], [1.7, 2.98, 25.52], [6.83, 5.96, 25.5], [6.82, 2.11, 26.82], [1.51, 4.88, 26.93], [5.19, 4.9, 26.79], [6.71, 3.94, 27.86], [6.48, 3.76, 29.76], [6.86, 7.92, 6.64], [0.0, 7.93, 8.54], [0.0, 9.76, 9.61], [5.27, 7.01, 9.61], [1.59, 7.01, 9.61], [1.72, 8.92, 10.97], [5.14, 8.92, 10.96], [3.43, 0.0, 10.96], [3.43, 8.07, 12.32], [5.02, 10.82, 12.32], [1.84, 10.82, 12.32], [3.43, 9.91, 13.38], [-0.0, 7.92, 13.9], [3.43, 9.91, 15.28], [-0.0, 7.92, 15.81], [6.86, 9.76, 16.86], [5.28, 7.01, 16.86], [1.59, 7.01, 16.86], [1.72, 8.92, 18.22], [5.15, 8.92, 18.22], [3.43, 0.0, 18.22], [3.43, 8.07, 19.59], [5.02, 10.82, 19.59], [1.85, 10.82, 19.59], [3.43, 9.91, 20.64], [-0.0, 7.92, 21.16], [3.43, 9.91, 22.55], [-0.0, 7.92, 23.07], [0.04, 9.76, 24.14], [5.28, 7.0, 24.11], [1.58, 7.01, 24.17], [1.73, 8.91, 25.51], [5.19, 8.9, 25.46], [3.45, 0.0, 25.52], [3.47, 8.01, 26.79], [5.1, 10.82, 26.82], [1.92, 10.79, 26.96], [3.58, 9.81, 27.85], [3.8, 9.55, 29.76], [4.41, 9.57, 49.36], [6.12, 8.37, 48.9], [6.12, 4.25, 49.04], [6.12, 2.26, 48.65], [4.4, 7.02, 48.39], [6.12, 0.29, 48.05], [4.41, 4.95, 47.81], [4.41, 2.65, 47.42], [4.41, 10.8, 47.58], [6.12, 9.41, 47.01], [6.12, 5.5, 46.34], [4.41, 7.67, 45.93], [6.12, 1.71, 45.68], [4.41, 11.5, 45.48], [4.41, 3.3, 44.62], [6.12, 4.81, 44.26], [6.12, 8.61, 44.25], [6.12, 10.79, 44.19], [4.4, 6.13, 43.7], [6.12, 0.97, 43.31], [4.41, 8.2, 42.81], [4.41, 10.38, 42.75], [4.4, 2.29, 42.75], [6.12, 3.79, 42.34], [6.12, 7.55, 41.52], [4.4, 5.37, 41.18], [6.12, 11.32, 41.04], [4.41, 1.61, 40.7], [4.4, 9.74, 39.88], [6.12, 8.23, 39.47], [6.12, 4.43, 39.47], [6.12, 2.26, 39.4], [4.41, 6.92, 38.91], [6.12, 0.18, 38.52], [4.4, 4.85, 38.03], [4.4, 2.67, 37.97], [4.41, 10.76, 37.96], [6.12, 9.25, 37.55], [6.12, 5.49, 36.73], [4.41, 7.7, 36.35], [6.11, 1.72, 36.23], [4.4, 11.41, 35.92], [4.4, 3.32, 35.06], [6.13, 4.84, 34.7], [6.12, 8.66, 34.68], [6.12, 10.8, 34.56], [4.42, 6.14, 34.23], [6.1, 0.99, 33.86], [4.42, 8.21, 33.2], [4.4, 10.37, 33.07], [4.39, 2.32, 33.15], [6.13, 3.92, 32.74], [6.14, 7.35, 32.07], [4.47, 5.5, 31.73], [6.05, 11.72, 31.46], [4.39, 1.4, 31.34], [0.98, 9.57, 49.36], [2.69, 8.37, 48.9], [2.69, 4.25, 49.04], [2.69, 2.26, 48.65], [0.97, 7.02, 48.39], [2.69, 0.29, 48.05], [0.97, 4.95, 47.81], [0.97, 2.65, 47.42], [0.97, 10.8, 47.58], [2.69, 9.41, 47.01], [2.69, 5.5, 46.34], [0.97, 7.67, 45.93], [2.69, 1.71, 45.68], [0.97, 11.5, 45.48], [0.97, 3.3, 44.62], [2.69, 4.81, 44.26], [2.69, 8.61, 44.25], [2.69, 10.79, 44.19], [0.97, 6.13, 43.7], [2.69, 0.97, 43.31], [0.98, 8.2, 42.81], [0.97, 10.38, 42.75], [0.97, 2.29, 42.75], [2.69, 3.79, 42.34], [2.69, 7.55, 41.52], [0.97, 5.37, 41.18], [2.69, 11.32, 41.04], [0.97, 1.61, 40.7], [0.97, 9.74, 39.88], [2.69, 8.23, 39.47], [2.69, 4.43, 39.47], [2.69, 2.26, 39.4], [0.97, 6.92, 38.91], [2.69, 0.18, 38.52], [0.97, 4.85, 38.03], [0.97, 2.67, 37.97], [0.97, 10.76, 37.96], [2.69, 9.25, 37.55], [2.69, 5.49, 36.73], [0.98, 7.7, 36.35], [2.68, 1.72, 36.23], [0.97, 11.41, 35.92], [0.98, 3.32, 35.05], [2.7, 4.84, 34.69], [2.69, 8.66, 34.68], [2.69, 10.8, 34.57], [0.98, 6.15, 34.24], [2.67, 1.0, 33.86], [0.98, 8.22, 33.21], [0.96, 10.37, 33.05], [0.95, 2.3, 33.15], [2.71, 3.93, 32.71], [2.72, 7.33, 32.07], [1.02, 5.52, 31.8], [2.65, 11.78, 31.53], [0.9, 1.36, 31.34]], "relaxed_positions_A": [[3.43, 1.98, 6.64], [3.43, 1.99, 8.54], [3.43, 3.82, 9.61], [1.84, 1.07, 9.61], [5.02, 1.07, 9.61], [5.15, 2.98, 10.97], [1.71, 2.98, 10.96], [6.86, 5.94, 10.96], [0.0, 2.13, 12.32], [1.58, 4.88, 12.32], [5.28, 4.88, 12.32], [0.0, 3.96, 13.38], [3.43, 1.98, 13.9], [0.0, 3.96, 15.28], [3.43, 1.98, 15.81], [3.43, 3.81, 16.86], [1.85, 1.07, 16.86], [5.02, 1.07, 16.86], [5.15, 2.97, 18.22], [1.72, 2.97, 18.22], [0.0, 5.94, 18.22], [0.0, 2.13, 19.59], [1.59, 4.88, 19.59], [5.28, 4.88, 19.59], [0.0, 3.96, 20.64], [3.43, 1.98, 21.16], [0.0, 3.96, 22.55], [3.43, 1.98, 23.07], [3.44, 3.82, 24.1], [1.86, 1.04, 24.14], [5.01, 1.05, 24.13], [5.16, 2.98, 25.47], [1.72, 2.98, 25.47], [6.89, 5.94, 25.51], [6.87, 2.17, 26.82], [1.62, 4.86, 26.83], [5.3, 4.86, 26.84], [6.94, 3.93, 28.07], [7.18, 3.17, 29.94], [6.86, 7.92, 6.64], [0.0, 7.93, 8.54], [0.0, 9.76, 9.61], [5.27, 7.01, 9.61], [1.59, 7.01, 9.61], [1.72, 8.92, 10.97], [5.14, 8.92, 10.96], [3.43, 0.0, 10.96], [3.43, 8.07, 12.32], [5.02, 10.82, 12.32], [1.84, 10.82, 12.32], [3.43, 9.91, 13.38], [0.0, 7.92, 13.9], [3.43, 9.91, 15.28], [0.0, 7.92, 15.81], [6.86, 9.76, 16.86], [5.28, 7.01, 16.86], [1.59, 7.01, 16.86], [1.72, 8.92, 18.22], [5.15, 8.92, 18.22], [3.43, 0.0, 18.22], [3.43, 8.07, 19.59], [5.02, 10.82, 19.59], [1.85, 10.82, 19.59], [3.43, 9.91, 20.64], [0.0, 7.92, 21.16], [3.43, 9.91, 22.55], [0.0, 7.92, 23.07], [0.03, 9.76, 24.14], [5.29, 7.01, 24.14], [1.6, 7.03, 24.14], [1.73, 8.92, 25.51], [5.19, 8.91, 25.48], [3.45, 0.01, 25.51], [3.47, 8.05, 26.83], [5.08, 10.84, 26.85], [1.89, 10.82, 26.94], [3.52, 9.87, 27.87], [3.65, 9.68, 29.79], [4.27, 9.78, 49.28], [5.99, 8.58, 48.83], [5.99, 4.46, 48.96], [5.99, 2.47, 48.57], [4.27, 7.23, 48.31], [5.99, 0.5, 47.98], [4.27, 5.16, 47.73], [4.27, 2.86, 47.35], [4.27, 11.01, 47.51], [5.99, 9.62, 46.93], [5.99, 5.71, 46.26], [4.27, 7.88, 45.85], [5.99, 1.92, 45.6], [4.27, 11.71, 45.4], [4.27, 3.51, 44.55], [5.99, 5.02, 44.18], [5.99, 8.82, 44.17], [5.99, 11.0, 44.11], [4.27, 6.34, 43.62], [5.99, 1.18, 43.23], [4.27, 8.41, 42.74], [4.27, 10.59, 42.67], [4.27, 2.5, 42.67], [5.99, 4.0, 42.26], [5.99, 7.76, 41.44], [4.27, 5.58, 41.1], [5.99, 11.53, 40.96], [4.27, 1.82, 40.62], [4.27, 9.95, 39.8], [5.99, 8.44, 39.39], [5.99, 4.64, 39.39], [5.99, 2.47, 39.33], [4.27, 7.13, 38.83], [5.99, 0.39, 38.44], [4.27, 5.06, 37.95], [4.27, 2.88, 37.89], [4.27, 10.97, 37.89], [5.99, 9.46, 37.48], [5.99, 5.7, 36.66], [4.26, 7.9, 36.3], [5.97, 1.92, 36.18], [4.26, 11.63, 35.81], [4.25, 3.5, 34.99], [5.97, 5.05, 34.64], [5.97, 8.86, 34.58], [5.98, 11.0, 34.5], [4.26, 6.33, 34.14], [6.01, 1.19, 33.73], [4.26, 8.39, 33.13], [4.24, 10.58, 32.97], [4.26, 2.51, 33.08], [5.98, 4.09, 32.7], [5.97, 7.53, 31.98], [4.27, 5.65, 31.71], [5.88, 11.86, 31.44], [4.24, 1.55, 31.28], [0.84, 9.78, 49.28], [2.56, 8.58, 48.83], [2.56, 4.46, 48.96], [2.56, 2.47, 48.57], [0.84, 7.23, 48.31], [2.55, 0.5, 47.98], [0.84, 5.16, 47.73], [0.84, 2.86, 47.35], [0.84, 11.01, 47.51], [2.56, 9.62, 46.93], [2.55, 5.71, 46.26], [0.84, 7.88, 45.85], [2.56, 1.92, 45.6], [0.84, 11.71, 45.4], [0.84, 3.51, 44.55], [2.55, 5.02, 44.18], [2.56, 8.82, 44.17], [2.55, 11.0, 44.11], [0.84, 6.34, 43.62], [2.56, 1.18, 43.23], [0.84, 8.41, 42.74], [0.84, 10.59, 42.67], [0.84, 2.5, 42.67], [2.55, 4.0, 42.26], [2.56, 7.76, 41.44], [0.84, 5.58, 41.1], [2.55, 11.53, 40.96], [0.84, 1.82, 40.62], [0.84, 9.95, 39.8], [2.56, 8.44, 39.39], [2.55, 4.64, 39.39], [2.56, 2.47, 39.33], [0.84, 7.13, 38.83], [2.55, 0.39, 38.44], [0.84, 5.06, 37.95], [0.84, 2.88, 37.89], [0.84, 10.97, 37.89], [2.56, 9.46, 37.48], [2.55, 5.7, 36.66], [0.84, 7.9, 36.3], [2.55, 1.93, 36.18], [0.83, 11.61, 35.82], [0.83, 3.54, 35.04], [2.54, 5.04, 34.63], [2.54, 8.86, 34.58], [2.54, 11.0, 34.49], [0.83, 6.34, 34.15], [2.48, 1.2, 33.73], [0.83, 8.4, 33.13], [0.81, 10.58, 32.94], [0.81, 2.55, 33.15], [2.52, 4.09, 32.65], [2.55, 7.51, 31.99], [0.82, 5.7, 31.69], [2.49, 11.99, 31.46], [0.73, 1.74, 31.16]], "largest_force_eV_per_A": 0.081}, "run_times": ["structure search with the learned potential PET-MAD and D3 (190 atoms): 811 s on 16 vCPUs (AMD EPYC).", "r²SCAN+rVV10 potentials and edges of a bulk crystal in our DFT code, 2 runs (13 to 28 atoms): 10 to 12 s each on 16 vCPUs (AMD EPYC, Intel Xeon).", "HSE06 band edges of a bulk crystal in our DFT code (13 atoms): 12 s on 16 vCPUs (AMD EPYC).", "HSE06 band edges of a bulk crystal in our DFT code (28 atoms): 8 s on 60 vCPUs (AMD EPYC).", "r²SCAN+rVV10 relaxation of a slab in our DFT code, 7 runs (78 to 190 atoms): 63 to 2,404 s each on 16 vCPUs (AMD EPYC, Intel Xeon).", "r²SCAN+rVV10 single point of a slab in our DFT code, 7 runs (78 to 190 atoms): 45 to 334 s each on 16 vCPUs (AMD EPYC)."]}